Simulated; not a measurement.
{"property": "local vibrational modes of a defect", "host": "zinc-blende GaP", "formula": "GaP", "defect": "O on a site of P paired with O on a site of P", "symbol": "O_P–O_P", "charge": "-2", "space_group_of_the_host": "F-43m", "series": ["Local modes of O on a site of P paired with another defect, in zinc-blende GaP", "Local modes of O_P–O_P in zinc-blende GaP, by charge", "Local modes of O_P–O_P(-2) across hosts"], "method": "Every value is calculated by DFT, and not measured, in the plane-wave PAW program VASP 6.6.1, and is in the meta-GGA r²SCAN unless it's under another method's name. The cell has 64 sites, on the lattice of r²SCAN in our DFT code, with a shifted 2×2×2 k-mesh, a cutoff of 500 eV and the PAW files Ga_d_GW, O_GW_new and P_GW. Its charge has a uniform background, and its forces no correction for that. Each run began with a rough one in PBEsol, from neutral atoms, whose mismatch in charge can set off a BRMIX warning there. The form and spin that it starts from were the lowest at this charge in HSE06, in a search of many sites, shapes and spins in our DFT code, on an earlier build, in which this charge is stable for some Fermi levels. That leaves out states whose carrier spreads into the host's bands. Such a search misses a lower form in about 4% of cases. r²SCAN relaxed that start, and moved each light atom (O#2 and O#1) by ±0.02 Å along three axes. The other force constants began as the perfect supercell's in r²SCAN, with guessed springs for new bonds. Those that a local mode needs were then calculated, by further moves along it, until at least 95% of it lay along calculated moves. That analysis is by our own code. To compare methods, r²SCAN, the screened hybrid HSE06 and the GGAs PBEsol and RPBE were each set to relax the defect in a cell of 64 sites with one k-point, and to move it there along the highest of those modes, up to three (only the highest of a degenerate set), allowing for a small change in their shape. All keep that one lattice. Each method's own would change its values. There is no dispersion term, spin–orbit coupling, temperature or zero-point expansion of the lattice.", "lab_check": "For modes of heavier atoms, r²SCAN passed a check against 45 measured lines in semiconductors, with none in an oxide. It found no mode for one. Its harmonic values of the rest were 2.0% off on average and 9% at worst, and its changes between defects in one host were 8% off, with the right sign in 269 of the 270 that were over 3%. HSE06 was about 2% off, and PBEsol and RPBE 3 to 4% too low. Over both H and heavier atoms, 45 isotope shifts were 4.6% off. Most of the measured lines were read in abstracts, reviews and tables, and no mode in a gap of the host's bands was among them.", "known_error": "No larger cell was tried in this host. In silicon, a cell of this size with this k-mesh mostly gave wavenumbers up to 3% lower than one of 216 sites, and another structure for H beside Pt or Ag. Harder PAW files at 950 eV changed 115 defects' modes by 0.5% on average and 7% at most. Moving every atom changed three defects' by at most 0.2%. A mode near a band's edge can count as local in one cell and not in another, and one can be missed if it's weakly localised, above all in a gap, or if it lies mostly on a displaced neighbour. Under 1,000 cm⁻¹ HSE06's values, which come from its forces, are now and then rough. ", "definitions": "A local mode here lies outside the perfect crystal's phonon bands (over 1% above their top, or in a gap and 2.5% clear of them), and has at least 30% of its kinetic energy on the light atoms and their neighbours. The defect's other atoms may have modes of their own, which are given apart, and only where they were calculated and lie over 2% above the bands. The point group is that of the atoms within about 3 Å of the defect, to 0.05 Å. Modes that it makes degenerate are given as one, at their mean, since the cell's shape and its k-points can split them, and can lower the point group too. Wavenumbers are harmonic unless they're called anharmonic, and are for each element's commonest isotope. Whether a mode shows in infrared absorption or Raman scattering isn't calculated. A light atom's force constants and own wavenumbers are with every other atom held, along its three principal axes, and aren't lines of a spectrum. Its quartiles are those of the wavenumbers among which its kinetic energy along that axis is shared once all atoms move. Inside the host's bands these are rough, since they rest mostly on the perfect crystal's force constants, and are no sharp lines. A small v is a vacancy.", "notes": ["In the search this charge was stable over less than 0.15 eV of Fermi levels in HSE06, so it may not occur in equilibrium.", "A light atom's bond is 1.1% off that of the search, whose cell had 216 sites, so this cell may be too small for it."], "structure_in_r²SCAN": {"shape": "One O lies 0.61 Å from a 4-fold site of P, with 3 Ga at 1.96 to 2.00 Å. One O lies between the sites, with 3 Ga at 1.88 to 2.02 Å. A 4-fold site of P is empty, 4.40 Å from the O and 1.99 Å from the O. Those two atoms are 2.73 Å apart. Of the host's other atoms, these have drawn together: Ga–Ga from 3.86 to 2.76 Å and Ga–Ga from 3.86 to 2.61 Å.", "point_group": "C1", "atoms_Å": {"O#1": "0.000 0.000 0.000", "O#2": "0.093 -2.469 1.165", "Ga#3": "1.705 -2.541 2.124", "Ga#4": "1.377 0.916 -1.043", "Ga#5": "-1.023 0.864 1.454", "Ga#6": "-0.714 -1.800 -0.518", "Ga#7": "-1.076 -3.942 1.914", "P#8": "-2.580 -3.112 0.280", "P#9": "3.030 -5.957 3.020", "P#10": "3.064 -3.293 0.327", "P#11": "-2.358 -0.529 -2.319"}, "largest_force_left_eV/Å": 0.009}, "electrons_in_r²SCAN": {"net_spin_μB": 0, "least_gap_within_one_spin_at_the_k_point_eV": 1.24, "energies_of_other_net_spins_above_it_unrelaxed_with_64_sites_and_one_k_point_eV": {"2 μB": 1.34}}, "top_of_the_host's_phonon_bands_in_r²SCAN": "398 cm⁻¹, from the force constants of a perfect cell of 216 sites. Those lack the long-range field of the longest longitudinal optical waves, which may lie higher, or in a gap. Without that field a gap among the optical bands can also close, and a mode in it then isn't listed.", "local_modes": [{"r²SCAN_wavenumber_cm⁻¹": 608, "degeneracy": 1, "lies": "53% above the host's phonon bands", "motion": "It mainly stretches Ga#3–O#2.", "shares_of_its_kinetic_energy": {"O#2": 0.87, "Ga#3": 0.07, "O#1": 0.03, "P#8": 0.02}, "moves_for_a_longest_of_1": {"O#1": "-0.08 -0.15 0.04", "O#2": "-0.80 0.10 -0.59", "Ga#3": "0.11 -0.01 0.07", "P#8": "0.09 0.04 0.04"}, "changes_of_bonds_with_those_moves": {"O#2–Ga#3": 1.13, "O#2–Ga#6": -0.89, "O#2–Ga#7": -0.18, "O#1–Ga#4": 0.16, "O#1–Ga#6": -0.16}, "direction_of_O#2's_move": "10° from a ⟨110⟩ direction", "isotopes_in_r²SCAN": [{"change": "¹⁸O in place of ¹⁶O at O#2 and O#1", "wavenumber_cm⁻¹": 577, "shift_cm⁻¹": -31.1}], "by_method_with_64_sites_and_one_k_point_cm⁻¹": {"r²SCAN": 614, "HSE06": 613, "PBEsol": 579, "RPBE": 576}, "methods'_range_as_%_of_their_mean": 6.4}, {"r²SCAN_wavenumber_cm⁻¹": 503, "degeneracy": 1, "lies": "26% above the host's phonon bands", "motion": "It's shared by O#1 and O#2.", "shares_of_its_kinetic_energy": {"O#1": 0.77, "O#2": 0.16, "Ga#4": 0.03}, "moves_for_a_longest_of_1": {"O#1": "-0.60 -0.64 0.47", "O#2": "0.28 0.34 -0.09", "Ga#4": "0.07 0.05 -0.05", "P#8": "-0.06 -0.01 0.00"}, "changes_of_bonds_with_those_moves": {"O#2–Ga#3": -0.2, "O#2–Ga#7": 0.48, "O#1–Ga#4": 1.08, "O#1–Ga#5": -0.4, "O#1–Ga#6": -0.71}, "direction_of_O#1's_move": "7° from a ⟨111⟩ direction", "isotopes_in_r²SCAN": [{"change": "¹⁸O in place of ¹⁶O at O#2 and O#1", "wavenumber_cm⁻¹": 476, "shift_cm⁻¹": -26.6}], "by_method_with_64_sites_and_one_k_point_cm⁻¹": {"r²SCAN": 504, "HSE06": 505, "PBEsol": 485, "RPBE": 489}, "methods'_range_as_%_of_their_mean": 4.0}, {"r²SCAN_wavenumber_cm⁻¹": 462, "degeneracy": 1, "lies": "16% above the host's phonon bands", "motion": "It's shared by O#1 and O#2.", "shares_of_its_kinetic_energy": {"O#1": 0.73, "O#2": 0.15, "Ga#5": 0.03}, "moves_for_a_longest_of_1": {"O#1": "0.44 -0.61 -0.65", "O#2": "0.23 0.31 -0.23", "Ga#4": "-0.03 0.02 0.04", "Ga#5": "-0.04 0.05 0.08", "Ga#6": "-0.02 0.03 0.04", "P#8": "-0.05 -0.03 -0.04", "P#10": "-0.04 0.03 -0.04"}, "changes_of_bonds_with_those_moves": {"O#2–Ga#6": -0.22, "O#2–Ga#7": 0.49, "O#1–Ga#4": -0.4, "O#1–Ga#5": 1.08, "O#1–Ga#6": -0.6}, "direction_of_O#1's_move": "9° from a ⟨111⟩ direction", "isotopes_in_r²SCAN": [{"change": "¹⁸O in place of ¹⁶O at O#2 and O#1", "wavenumber_cm⁻¹": 439, "shift_cm⁻¹": -22.8}], "by_method_with_64_sites_and_one_k_point_cm⁻¹": {"r²SCAN": 467, "HSE06": 468, "PBEsol": 445, "RPBE": 443}, "methods'_range_as_%_of_their_mean": 5.6}, {"r²SCAN_wavenumber_cm⁻¹": 406, "degeneracy": 1, "lies": "2% above the host's phonon bands, but so near them that the longest longitudinal optical waves, which the cell lacks, may reach it", "shares_of_its_kinetic_energy": {"O#2": 0.22, "P#8": 0.2, "O#1": 0.15, "P#10": 0.08, "P#9": 0.06, "Ga#7": 0.03}, "moves_for_a_longest_of_1": {"O#1": "0.23 0.69 0.40", "O#2": "0.34 0.66 -0.67", "Ga#3": "0.01 -0.03 0.10", "Ga#4": "-0.03 -0.04 -0.04", "Ga#5": "-0.04 -0.04 -0.04", "Ga#6": "0.00 -0.08 0.00", "Ga#7": "0.02 -0.10 0.13", "P#8": "-0.43 -0.21 -0.48", "P#9": "0.21 -0.25 0.20", "P#10": "0.00 0.22 -0.38", "P#11": "-0.10 -0.07 0.01"}, "changes_of_bonds_with_those_moves": {"O#2–Ga#3": 0.13, "O#2–Ga#6": -0.68, "O#2–Ga#7": 1.04, "O#1–Ga#4": -0.29, "O#1–Ga#5": -0.5, "O#1–Ga#6": 0.88}, "direction_of_O#2's_move": "15° from a ⟨111⟩ direction", "isotopes_in_r²SCAN": [{"change": "¹⁸O in place of ¹⁶O at O#2 and O#1", "no_value": "It then mixes with other modes, or no longer counts as local."}]}, {"r²SCAN_wavenumber_cm⁻¹": 263, "degeneracy": 1, "lies": "in the gap between the host's phonon bands, from 255 to 329 cm⁻¹", "shares_of_its_kinetic_energy": {"O#1": 0.28, "O#2": 0.21, "Ga#6": 0.09, "P#11": 0.08, "Ga#3": 0.06, "Ga#5": 0.03}, "moves_for_a_longest_of_1": {"O#1": "0.74 -0.23 0.64", "O#2": "-0.36 0.42 0.68", "Ga#3": "0.20 -0.07 0.02", "Ga#4": "0.00 0.06 -0.07", "Ga#5": "-0.12 0.11 0.03", "Ga#6": "-0.08 -0.13 -0.23", "Ga#7": "-0.06 0.01 -0.06", "P#8": "-0.03 -0.12 0.05", "P#10": "-0.06 0.03 -0.02", "P#11": "0.26 -0.10 0.27"}, "changes_of_bonds_with_those_moves": {"O#2–Ga#3": 0.17, "O#2–Ga#6": 0.47, "O#2–Ga#7": -0.15, "O#1–Ga#5": 0.15, "O#1–Ga#6": 0.43}, "direction_of_O#1's_move": "14° from a ⟨110⟩ direction", "isotopes_in_r²SCAN": [{"change": "¹⁸O in place of ¹⁶O at O#2 and O#1", "no_value": "It then mixes with other modes, or no longer counts as local."}]}], "light_atoms_in_r²SCAN": [{"atom": "O#2", "neighbours_Å": {"Ga#3": 1.877, "Ga#6": 1.983, "Ga#7": 2.025}, "principal_axes": [{"axis": "-0.82 0.06 -0.58", "force_constant_eV/Å²": 19.6, "own_wavenumber_cm⁻¹": 577, "quartiles_cm⁻¹": [610, 610, 610]}, {"axis": "-0.44 -0.71 0.55", "force_constant_eV/Å²": 9.46, "own_wavenumber_cm⁻¹": 401, "quartiles_cm⁻¹": [380, 400, 460]}, {"axis": "0.37 -0.70 -0.61", "force_constant_eV/Å²": 3.09, "own_wavenumber_cm⁻¹": 229, "quartiles_cm⁻¹": [210, 210, 260]}]}, {"atom": "O#1", "neighbours_Å": {"Ga#4": 1.955, "Ga#5": 1.977, "Ga#6": 2.005}, "principal_axes": [{"axis": "0.67 0.52 -0.53", "force_constant_eV/Å²": 13.3, "own_wavenumber_cm⁻¹": 476, "quartiles_cm⁻¹": [500, 500, 500]}, {"axis": "0.19 -0.81 -0.56", "force_constant_eV/Å²": 10.9, "own_wavenumber_cm⁻¹": 430, "quartiles_cm⁻¹": [410, 460, 460]}, {"axis": "0.72 -0.27 0.64", "force_constant_eV/Å²": 3.85, "own_wavenumber_cm⁻¹": 256, "quartiles_cm⁻¹": [220, 250, 260]}]}], "bonds_by_method_with_64_sites_and_one_k_point_Å": {"O#2–Ga#3": {"r²SCAN": 1.873, "HSE06": 1.864, "PBEsol": 1.875, "RPBE": 1.885}, "mean from O#1 to Ga#4, Ga#5 and Ga#6": {"r²SCAN": 1.978, "HSE06": 1.972, "PBEsol": 1.977, "RPBE": 1.994}}, "host_crystal": {"primitive_cell_Å": ["2.7260 -2.7260 0.0000", "-2.7260 0.0000 -2.7260", "2.7260 2.7260 0.0000"], "supercell_matrices": {"64 sites": [[-2, -4, -2], [-2, 0, 2], [-2, 0, -2]]}}, "run_times": ["r²SCAN relaxation, force constants and local modes, in VASP, in the small cell, on a 2×2×2 k-mesh (64 atoms): 9,857 s on 32 vCPUs (AMD EPYC).", "r²SCAN relaxation and displacements, in VASP, in the small cell (64 atoms): 1,709 s on 16 vCPUs (Intel Xeon).", "HSE06 relaxation and displacements, in VASP, in the small cell (64 atoms): 2,493 s on 32 vCPUs (AMD EPYC).", "PBEsol relaxation and displacements, in VASP, in the small cell (64 atoms): 462 s on 16 vCPUs (Intel Xeon).", "RPBE relaxation and displacements, in VASP, in the small cell (64 atoms): 689 s on 16 vCPUs (Intel Xeon).", "r²SCAN single point at another spin, in VASP, in the small cell (64 atoms): 219 s on 16 vCPUs (Intel Xeon)."]}